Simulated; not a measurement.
{"series": "Adsorption of compounds of Al on bare rutile SnO₂(110)", "what_changes": "the ligands", "about": "These values are gathered from the members' own records, and the series may have further members that aren't given here. A pair of members is compared in the methods that have both. The methods disagree on it if two put it in opposite orders, each by more than any stated margin, and it's otherwise too close to tell if one is within that margin. Signs are counted likewise. A percentage is null where the mean size is within the margin. Agreement between methods doesn't show that they're right.", "quantities": [{"quantity": "adsorption energy, in eV", "methods_and_checks": ["Plane-wave PAW DFT, with one adsorbate in a periodic slab's cell. A learned potential proposed the poses, r²SCAN+rVV10 relaxed the best, and the other functionals took its lowest structure, which they relaxed again on metals and left as it was elsewhere, so another form may be lower in them. Each value is for the lowest structure found in which the adsorbate stays whole, counted from the clean slab and the free adsorbate, and is negative for binding. A member that reacted in every start, or in effect in its lowest structure, is missing. Reactions weren't searched for and no barrier was calculated, so a member with no remark on a lower product may be only metastable too. Members can also differ in their cell, as each one's coverage shows, and unlike surfaces in their slab's thickness and in how fully they're ended."], "members": [{"member": "AlCl3", "note": "0.8 per nm²; Al bonded to the surface's O at 1.90 Å, with 2 Al–Cl bonds much stretched; counted from the monomer, though its vapour can be largely dimers; its class is unchecked against measurements; its own record has a doubt", "r²SCAN+rVV10": -3.47, "rev-vdW-DF2": -2.95, "RPBE-D3": -2.68, "HSE06-D3": -3.59, "ωB97M-V": -3.63}, {"member": "AlMe2Cl", "note": "0.8 per nm²; Al bonded to the surface's O at 1.82 Å; counted from the monomer, though its vapour can be largely dimers; the search also met a lower product of a reaction, at -4.18 eV in r²SCAN+rVV10; that product may have a partly filled band, so its energy may depend more than usual on the coverage; its class is unchecked against measurements; its own record has a doubt", "r²SCAN+rVV10": -2.97, "rev-vdW-DF2": -2.57, "RPBE-D3": -2.38, "HSE06-D3": -3.06, "ωB97M-V": -3.05}, {"member": "AlMe3", "note": "0.8 per nm²; C partly bonded to the surface's Sn at 2.75 Å; counted from the monomer, though its vapour can be largely dimers; the search also met a lower product of a reaction, at -3.92 eV in r²SCAN+rVV10; that product may have a partly filled band, so its energy may depend more than usual on the coverage; its class is unchecked against measurements; its own record has a doubt. ", "r²SCAN+rVV10": -1.3, "rev-vdW-DF2": -1.0, "RPBE-D3": -0.87, "HSE06-D3": -1.33, "ωB97M-V": -1.34}, {"member": "AlMe2(OiPr)", "note": "0.8 per nm²; Al bonded to the surface's O at 1.84 Å; counted from the monomer, though its vapour can be largely dimers; the search also met a lower product of a reaction, at -4.30 eV in r²SCAN+rVV10; that product may have a partly filled band, so its energy may depend more than usual on the coverage; its class is unchecked against measurements; its own record has a doubt", "r²SCAN+rVV10": -3.59, "rev-vdW-DF2": -3.03, "RPBE-D3": -2.78, "HSE06-D3": -3.6}, {"member": "AlEt3", "note": "0.8 per nm²; Al bonded to the surface's O at 1.77 Å; counted from the monomer, though its vapour can be largely dimers; on a denser k-mesh than usual; this state may have a partly filled band, so its energy may depend more than usual on the coverage; the search also met a lower product of a reaction, at -4.64 eV in r²SCAN+rVV10; that product may have a partly filled band, so its energy may depend more than usual on the coverage; its class is unchecked against measurements; its own record has a doubt", "r²SCAN+rVV10": -2.46, "rev-vdW-DF2": -2.32, "RPBE-D3": -2.07}], "agreement": {"margin": 0.05, "all methods": {"on_each_member's_sign": {"agree": 5, "disagree": 0}, "on_each_pair's_order": {"agree": 9, "disagree": 0, "too_close_to_tell": 1}}, "rev-vdW-DF2 against r²SCAN+rVV10": {"on_each_member's_sign": {"agree": 5, "disagree": 0}, "on_each_pair's_order": {"agree": 10, "disagree": 0}, "mean_difference": 0.384, "mean_absolute_difference_as_percent_of_the_mean_size": 13.9, "mean_absolute_difference_in_changes_between_members_as_percent_of_their_mean_size": 19.0}, "RPBE-D3 against r²SCAN+rVV10": {"on_each_member's_sign": {"agree": 5, "disagree": 0}, "on_each_pair's_order": {"agree": 10, "disagree": 0}, "mean_difference": 0.602, "mean_absolute_difference_as_percent_of_the_mean_size": 21.8, "mean_absolute_difference_in_changes_between_members_as_percent_of_their_mean_size": 21.5}, "HSE06-D3 against r²SCAN+rVV10": {"on_each_member's_sign": {"agree": 4, "disagree": 0}, "on_each_pair's_order": {"agree": 5, "disagree": 0, "too_close_to_tell": 1}, "mean_difference": -0.0625, "mean_absolute_difference_as_percent_of_the_mean_size": 2.2, "mean_absolute_difference_in_changes_between_members_as_percent_of_their_mean_size": 5.3}, "ωB97M-V against r²SCAN+rVV10": {"on_each_member's_sign": {"agree": 3, "disagree": 0}, "on_each_pair's_order": {"agree": 3, "disagree": 0}, "mean_difference": -0.0933, "mean_absolute_difference_as_percent_of_the_mean_size": 3.6, "mean_absolute_difference_in_changes_between_members_as_percent_of_their_mean_size": 5.5}}}]}